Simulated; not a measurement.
{"series": "Wet etching by OH⁻ with N(CH₃)₄⁺, with 3 further water molecules: Ge–SiH₃, with H or OH on the centre", "what_changes": "the number of OH groups on the centre", "about": "These values are gathered from the members' own records, and the series may have further members that aren't given here. A pair of members is compared in the methods that have both. The methods disagree on it if two put it in opposite orders, each by more than any stated margin, and it's otherwise too close to tell if one is within that margin. Signs are counted likewise. A percentage is null where the mean size is within the margin. Agreement between methods doesn't show that they're right.", "quantities": [{"quantity": "the free-energy barrier at 25 °C, in kJ/mol, as the largest rise from the separate reactants, their complex or an intermediate", "methods_and_checks": ["Each cluster is a free molecule, whose name gives the bond that breaks after a dash, or as atoms 1 and 2 of its SMILES, and one step's rate isn't a film's etch rate. The functionals' values are def2-TZVPD single points by PySCF 2.15.1, in SMD water unless another continuum is named, on B3LYP-D4's structures, which a learned potential proposed, and with B3LYP-D4's vibrations. Any CCSD(T) is Psi4 1.11's DLPNO, with MP2's correction to the basis limit and ωB97M-V's solvation. The separate reactants are the cluster alone, and the etchant with its waters, each at 1 mol/L but for water, which is pure. Every method's barrier is along the path whose top is the lowest found by ωB97M-V, though it may start from a minimum beside that path, and every method's highest free energy is on that same path, which needn't be the lowest by the other methods. These calculations missed their check against measurements. ωB97M-V's barriers are 13 kJ/mol (17%) off on average for molecules in water, and order 49 of 53 clearly different pairs rightly, but its differences are about as far off as the measured ones are large. Against films' etch rates it's 27 kJ/mol (30%) off for Si, Ge and their compounds, and 44 (54%) too low for metals' oxides. It orders only 24 of 35 clear pairs of films rightly, and wrongly makes nitride faster than silica in dilute HF, and Ge slower than Si in H₂O₂.", "Water's own path also runs in such a bath, so a barrier above water's doesn't mean that this etchant slows the step.", "The etchant's parts start together, and the cost of bringing them together from a dilute bath is left out."], "members": [{"member": "GeH₃–SiH₃", "note": "Direct. Its zero leaves out the coming together of C₄H₁₂N⁺ and OH⁻ from a dilute bath, whose free energy is +6 kJ/mol by ωB97M-V at 1 mol/L, from three waters round each.", "ωB97M-V": 108.3, "PBE0-D3(BJ)": 104.7, "r²SCAN-D4": 109.9, "LC-ωPBE-D3(BJ)": 116.9, "ωB97M-V in C-PCM": 100.8}, {"member": "GeH₂(OH)–SiH₃", "note": "Associative. Its zero leaves out the coming together of C₄H₁₂N⁺ and OH⁻ from a dilute bath, whose free energy is +6 kJ/mol by ωB97M-V at 1 mol/L, from three waters round each.", "ωB97M-V": 82.8, "PBE0-D3(BJ)": 85.8, "r²SCAN-D4": 91.2, "LC-ωPBE-D3(BJ)": 98.7, "ωB97M-V in C-PCM": 75.4}, {"member": "GeH(OH)₂–SiH₃", "note": "Associative. Its zero leaves out the coming together of C₄H₁₂N⁺ and OH⁻ from a dilute bath, whose free energy is +6 kJ/mol by ωB97M-V at 1 mol/L, from three waters round each.", "ωB97M-V": 71.9, "PBE0-D3(BJ)": 73.0, "r²SCAN-D4": 78.2, "LC-ωPBE-D3(BJ)": 87.9, "ωB97M-V in C-PCM": 58.0}, {"member": "Ge(OH)₃–SiH₃", "note": "Associative. Its zero leaves out the coming together of C₄H₁₂N⁺ and OH⁻ from a dilute bath, whose free energy is +6 kJ/mol by ωB97M-V at 1 mol/L, from three waters round each.", "ωB97M-V": 80.9, "PBE0-D3(BJ)": 82.6, "r²SCAN-D4": 86.8, "LC-ωPBE-D3(BJ)": 94.5, "ωB97M-V in C-PCM": 80.9}], "agreement": {"margin": 4.0, "all methods": {"on_each_member's_sign": {"agree": 4, "disagree": 0}, "on_each_pair's_order": {"agree": 5, "disagree": 1}}, "PBE0-D3(BJ) against ωB97M-V": {"on_each_member's_sign": {"agree": 4, "disagree": 0}, "on_each_pair's_order": {"agree": 5, "disagree": 0, "too_close_to_tell": 1}, "mean_difference": 0.55, "mean_absolute_difference_as_percent_of_the_mean_size": 2.7, "mean_absolute_difference_in_changes_between_members_as_percent_of_their_mean_size": 18.4}, "r²SCAN-D4 against ωB97M-V": {"on_each_member's_sign": {"agree": 4, "disagree": 0}, "on_each_pair's_order": {"agree": 5, "disagree": 0, "too_close_to_tell": 1}, "mean_difference": 5.55, "mean_absolute_difference_as_percent_of_the_mean_size": 6.5, "mean_absolute_difference_in_changes_between_members_as_percent_of_their_mean_size": 18.7}, "LC-ωPBE-D3(BJ) against ωB97M-V": {"on_each_member's_sign": {"agree": 4, "disagree": 0}, "on_each_pair's_order": {"agree": 5, "disagree": 0, "too_close_to_tell": 1}, "mean_difference": 13.5, "mean_absolute_difference_as_percent_of_the_mean_size": 15.7, "mean_absolute_difference_in_changes_between_members_as_percent_of_their_mean_size": 22.1}, "ωB97M-V in C-PCM against ωB97M-V": {"on_each_member's_sign": {"agree": 4, "disagree": 0}, "on_each_pair's_order": {"agree": 5, "disagree": 0, "too_close_to_tell": 1}, "mean_difference": -7.2, "mean_absolute_difference_as_percent_of_the_mean_size": 8.4, "mean_absolute_difference_in_changes_between_members_as_percent_of_their_mean_size": 37.6}}}, {"quantity": "the path's highest free energy above the separate reactants at 25 °C, in kJ/mol", "methods_and_checks": ["Each cluster is a free molecule, whose name gives the bond that breaks after a dash, or as atoms 1 and 2 of its SMILES, and one step's rate isn't a film's etch rate. The functionals' values are def2-TZVPD single points by PySCF 2.15.1, in SMD water unless another continuum is named, on B3LYP-D4's structures, which a learned potential proposed, and with B3LYP-D4's vibrations. Any CCSD(T) is Psi4 1.11's DLPNO, with MP2's correction to the basis limit and ωB97M-V's solvation. The separate reactants are the cluster alone, and the etchant with its waters, each at 1 mol/L but for water, which is pure. Every method's barrier is along the path whose top is the lowest found by ωB97M-V, though it may start from a minimum beside that path, and every method's highest free energy is on that same path, which needn't be the lowest by the other methods. These calculations missed their check against measurements. ωB97M-V's barriers are 13 kJ/mol (17%) off on average for molecules in water, and order 49 of 53 clearly different pairs rightly, but its differences are about as far off as the measured ones are large. Against films' etch rates it's 27 kJ/mol (30%) off for Si, Ge and their compounds, and 44 (54%) too low for metals' oxides. It orders only 24 of 35 clear pairs of films rightly, and wrongly makes nitride faster than silica in dilute HF, and Ge slower than Si in H₂O₂.", "Water's own path also runs in such a bath, so a barrier above water's doesn't mean that this etchant slows the step.", "The etchant's parts start together, and the cost of bringing them together from a dilute bath is left out."], "members": [{"member": "GeH₃–SiH₃", "ωB97M-V": 108.3, "PBE0-D3(BJ)": 104.7, "r²SCAN-D4": 109.9, "LC-ωPBE-D3(BJ)": 116.9, "ωB97M-V in C-PCM": 100.8}, {"member": "GeH₂(OH)–SiH₃", "ωB97M-V": 82.8, "PBE0-D3(BJ)": 85.8, "r²SCAN-D4": 90.5, "LC-ωPBE-D3(BJ)": 98.7, "ωB97M-V in C-PCM": 75.4}, {"member": "GeH(OH)₂–SiH₃", "ωB97M-V": 71.9, "PBE0-D3(BJ)": 72.6, "r²SCAN-D4": 74.3, "LC-ωPBE-D3(BJ)": 87.9, "ωB97M-V in C-PCM": 58.0}, {"member": "Ge(OH)₃–SiH₃", "ωB97M-V": 72.8, "PBE0-D3(BJ)": 72.5, "r²SCAN-D4": 74.5, "LC-ωPBE-D3(BJ)": 87.1, "ωB97M-V in C-PCM": 64.2}], "agreement": {"margin": 4.0, "all methods": {"on_each_member's_sign": {"agree": 4, "disagree": 0}, "on_each_pair's_order": {"agree": 5, "disagree": 0, "too_close_to_tell": 1}}, "PBE0-D3(BJ) against ωB97M-V": {"on_each_member's_sign": {"agree": 4, "disagree": 0}, "on_each_pair's_order": {"agree": 5, "disagree": 0, "too_close_to_tell": 1}, "mean_difference": -0.05, "mean_absolute_difference_as_percent_of_the_mean_size": 2.3, "mean_absolute_difference_in_changes_between_members_as_percent_of_their_mean_size": 17.4}, "r²SCAN-D4 against ωB97M-V": {"on_each_member's_sign": {"agree": 4, "disagree": 0}, "on_each_pair's_order": {"agree": 5, "disagree": 0, "too_close_to_tell": 1}, "mean_difference": 3.35, "mean_absolute_difference_as_percent_of_the_mean_size": 4.0, "mean_absolute_difference_in_changes_between_members_as_percent_of_their_mean_size": 15.9}, "LC-ωPBE-D3(BJ) against ωB97M-V": {"on_each_member's_sign": {"agree": 4, "disagree": 0}, "on_each_pair's_order": {"agree": 5, "disagree": 0, "too_close_to_tell": 1}, "mean_difference": 13.7, "mean_absolute_difference_as_percent_of_the_mean_size": 16.3, "mean_absolute_difference_in_changes_between_members_as_percent_of_their_mean_size": 20.0}, "ωB97M-V in C-PCM against ωB97M-V": {"on_each_member's_sign": {"agree": 4, "disagree": 0}, "on_each_pair's_order": {"agree": 5, "disagree": 0, "too_close_to_tell": 1}, "mean_difference": -9.35, "mean_absolute_difference_as_percent_of_the_mean_size": 11.1, "mean_absolute_difference_in_changes_between_members_as_percent_of_their_mean_size": 17.3}}}]}